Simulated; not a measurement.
{"series": "Wet etching by water, helped by NH₃, with 3 further water molecules: Ge–GeH₃, with H or GeH₃ on the centre", "what_changes": "the number of GeH₃ groups on the centre", "about": "These values are gathered from the members' own records, and the series may have further members that aren't given here. A pair of members is compared in the methods that have both. The methods disagree on it if two put it in opposite orders, each by more than any stated margin, and it's otherwise too close to tell if one is within that margin. Signs are counted likewise. A percentage is null where the mean size is within the margin. Agreement between methods doesn't show that they're right.", "quantities": [{"quantity": "the free-energy barrier at 25 °C, in kJ/mol, as the largest rise from the separate reactants, their complex or an intermediate", "methods_and_checks": ["Each cluster is a free molecule, whose name gives the bond that breaks after a dash, or as atoms 1 and 2 of its SMILES, and one step's rate isn't a film's etch rate. The functionals' values are def2-TZVPD single points by PySCF 2.15.1, in SMD water unless another continuum is named, on B3LYP-D4's structures, which a learned potential proposed, and with B3LYP-D4's vibrations. Any CCSD(T) is Psi4 1.11's DLPNO, with MP2's correction to the basis limit and ωB97M-V's solvation. The separate reactants are the cluster alone, and the etchant with its waters, each at 1 mol/L but for water, which is pure. Every method's barrier is along the path whose top is the lowest found by ωB97M-V, though it may start from a minimum beside that path, and every method's highest free energy is on that same path, which needn't be the lowest by the other methods. These calculations missed their check against measurements. ωB97M-V's barriers are 13 kJ/mol (17%) off on average for molecules in water, and order 49 of 53 clearly different pairs rightly, but its differences are about as far off as the measured ones are large. Against films' etch rates it's 27 kJ/mol (30%) off for Si, Ge and their compounds, and 44 (54%) too low for metals' oxides. It orders only 24 of 35 clear pairs of films rightly, and wrongly makes nitride faster than silica in dilute HF, and Ge slower than Si in H₂O₂.", "Water's own path also runs in such a bath, so a barrier above water's doesn't mean that this etchant slows the step."], "members": [{"member": "GeH₃–GeH₃", "note": "Direct.", "ωB97M-V": 139.0, "PBE0-D3(BJ)": 127.5, "r²SCAN-D4": 119.8, "LC-ωPBE-D3(BJ)": 140.5, "ωB97M-V in C-PCM": 138.9}, {"member": "GeH₂(GeH₃)–GeH₃", "note": "Direct.", "ωB97M-V": 145.1, "PBE0-D3(BJ)": 133.0, "r²SCAN-D4": 129.1, "LC-ωPBE-D3(BJ)": 145.5, "ωB97M-V in C-PCM": 148.2}, {"member": "GeH(GeH₃)₂–GeH₃", "note": "Direct.", "ωB97M-V": 148.2, "PBE0-D3(BJ)": 135.4, "r²SCAN-D4": 128.4, "LC-ωPBE-D3(BJ)": 147.9, "ωB97M-V in C-PCM": 150.0}, {"member": "Ge(GeH₃)₃–GeH₃", "note": "Direct.", "ωB97M-V": 152.9, "PBE0-D3(BJ)": 140.7, "r²SCAN-D4": 128.0, "LC-ωPBE-D3(BJ)": 153.7, "ωB97M-V in C-PCM": 156.4}], "agreement": {"margin": 4.0, "all methods": {"on_each_member's_sign": {"agree": 4, "disagree": 0}, "on_each_pair's_order": {"agree": 3, "disagree": 0, "too_close_to_tell": 3}}, "PBE0-D3(BJ) against ωB97M-V": {"on_each_member's_sign": {"agree": 4, "disagree": 0}, "on_each_pair's_order": {"agree": 5, "disagree": 0, "too_close_to_tell": 1}, "mean_difference": -12.1, "mean_absolute_difference_as_percent_of_the_mean_size": 8.3, "mean_absolute_difference_in_changes_between_members_as_percent_of_their_mean_size": 8.9}, "r²SCAN-D4 against ωB97M-V": {"on_each_member's_sign": {"agree": 4, "disagree": 0}, "on_each_pair's_order": {"agree": 3, "disagree": 0, "too_close_to_tell": 3}, "mean_difference": -20.0, "mean_absolute_difference_as_percent_of_the_mean_size": 13.7, "mean_absolute_difference_in_changes_between_members_as_percent_of_their_mean_size": 60.9}, "LC-ωPBE-D3(BJ) against ωB97M-V": {"on_each_member's_sign": {"agree": 4, "disagree": 0}, "on_each_pair's_order": {"agree": 5, "disagree": 0, "too_close_to_tell": 1}, "mean_difference": 0.6, "mean_absolute_difference_as_percent_of_the_mean_size": 0.5, "mean_absolute_difference_in_changes_between_members_as_percent_of_their_mean_size": 12.9}, "ωB97M-V in C-PCM against ωB97M-V": {"on_each_member's_sign": {"agree": 4, "disagree": 0}, "on_each_pair's_order": {"agree": 5, "disagree": 0, "too_close_to_tell": 1}, "mean_difference": 2.08, "mean_absolute_difference_as_percent_of_the_mean_size": 1.5, "mean_absolute_difference_in_changes_between_members_as_percent_of_their_mean_size": 27.0}}}, {"quantity": "the path's highest free energy above the separate reactants at 25 °C, in kJ/mol", "methods_and_checks": ["Each cluster is a free molecule, whose name gives the bond that breaks after a dash, or as atoms 1 and 2 of its SMILES, and one step's rate isn't a film's etch rate. The functionals' values are def2-TZVPD single points by PySCF 2.15.1, in SMD water unless another continuum is named, on B3LYP-D4's structures, which a learned potential proposed, and with B3LYP-D4's vibrations. Any CCSD(T) is Psi4 1.11's DLPNO, with MP2's correction to the basis limit and ωB97M-V's solvation. The separate reactants are the cluster alone, and the etchant with its waters, each at 1 mol/L but for water, which is pure. Every method's barrier is along the path whose top is the lowest found by ωB97M-V, though it may start from a minimum beside that path, and every method's highest free energy is on that same path, which needn't be the lowest by the other methods. These calculations missed their check against measurements. ωB97M-V's barriers are 13 kJ/mol (17%) off on average for molecules in water, and order 49 of 53 clearly different pairs rightly, but its differences are about as far off as the measured ones are large. Against films' etch rates it's 27 kJ/mol (30%) off for Si, Ge and their compounds, and 44 (54%) too low for metals' oxides. It orders only 24 of 35 clear pairs of films rightly, and wrongly makes nitride faster than silica in dilute HF, and Ge slower than Si in H₂O₂.", "Water's own path also runs in such a bath, so a barrier above water's doesn't mean that this etchant slows the step."], "members": [{"member": "GeH₃–GeH₃", "ωB97M-V": 139.0, "PBE0-D3(BJ)": 127.5, "r²SCAN-D4": 119.8, "LC-ωPBE-D3(BJ)": 140.5, "ωB97M-V in C-PCM": 138.9}, {"member": "GeH₂(GeH₃)–GeH₃", "ωB97M-V": 145.1, "PBE0-D3(BJ)": 133.0, "r²SCAN-D4": 129.1, "LC-ωPBE-D3(BJ)": 145.5, "ωB97M-V in C-PCM": 148.2}, {"member": "GeH(GeH₃)₂–GeH₃", "ωB97M-V": 148.2, "PBE0-D3(BJ)": 135.4, "r²SCAN-D4": 128.4, "LC-ωPBE-D3(BJ)": 147.9, "ωB97M-V in C-PCM": 150.0}, {"member": "Ge(GeH₃)₃–GeH₃", "ωB97M-V": 152.9, "PBE0-D3(BJ)": 140.7, "r²SCAN-D4": 128.0, "LC-ωPBE-D3(BJ)": 153.7, "ωB97M-V in C-PCM": 156.4}], "agreement": {"margin": 4.0, "all methods": {"on_each_member's_sign": {"agree": 4, "disagree": 0}, "on_each_pair's_order": {"agree": 3, "disagree": 0, "too_close_to_tell": 3}}, "PBE0-D3(BJ) against ωB97M-V": {"on_each_member's_sign": {"agree": 4, "disagree": 0}, "on_each_pair's_order": {"agree": 5, "disagree": 0, "too_close_to_tell": 1}, "mean_difference": -12.1, "mean_absolute_difference_as_percent_of_the_mean_size": 8.3, "mean_absolute_difference_in_changes_between_members_as_percent_of_their_mean_size": 8.9}, "r²SCAN-D4 against ωB97M-V": {"on_each_member's_sign": {"agree": 4, "disagree": 0}, "on_each_pair's_order": {"agree": 3, "disagree": 0, "too_close_to_tell": 3}, "mean_difference": -20.0, "mean_absolute_difference_as_percent_of_the_mean_size": 13.7, "mean_absolute_difference_in_changes_between_members_as_percent_of_their_mean_size": 60.9}, "LC-ωPBE-D3(BJ) against ωB97M-V": {"on_each_member's_sign": {"agree": 4, "disagree": 0}, "on_each_pair's_order": {"agree": 5, "disagree": 0, "too_close_to_tell": 1}, "mean_difference": 0.6, "mean_absolute_difference_as_percent_of_the_mean_size": 0.5, "mean_absolute_difference_in_changes_between_members_as_percent_of_their_mean_size": 12.9}, "ωB97M-V in C-PCM against ωB97M-V": {"on_each_member's_sign": {"agree": 4, "disagree": 0}, "on_each_pair's_order": {"agree": 5, "disagree": 0, "too_close_to_tell": 1}, "mean_difference": 2.08, "mean_absolute_difference_as_percent_of_the_mean_size": 1.5, "mean_absolute_difference_in_changes_between_members_as_percent_of_their_mean_size": 27.0}}}]}